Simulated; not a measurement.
{"formula": "Ba3MgRhO6", "space_group": "R-3c", "property": "effective masses", "method": {"name": "r²SCAN without spin–orbit coupling or phonons, as the bare bands' conductivity masses, averaged over each edge's carriers at 300 K", "program": "The DFT code and BoltzTraP2 26.3.1", "known_error": "We have no test on magnets or on bands as narrow as its electrons' and holes', whose masses depend strongly on the functional, and whose real carriers often hop as small polarons."}, "notes": ["A carrier's mass is the harmonic mean over directions.", "The distance to the next band is the least at one k-point, among the states within 0.1 eV of the edge.", "The masses are averaged over magnetic domains.", "A density-of-states mass is that of one band with both spins which would hold as many carriers.", "The moments are held in their order, which a real crystal may have lost at 300 K. Another order, even of nearly the same energy, can halve or double a heavy mass.", "Coordinates of k are in the reciprocal axes of the conventional cell.", "The remaining notes are on the crystal's structure and ground state.", "r²SCAN can choose the wrong magnetic order, or give one to a crystal that really has none."], "caution": "Some of these results are doubtful; see the notes after them.", "values": {"electron_mass_mₑ": 5.5, "electron_masses_by_direction_mₑ": {"in the ab plane": 6.2, "along c": 4.4}, "electron_density_of_states_mass_mₑ": 4.1, "effective_density_of_conduction_states_at_300_K_per_cm3": 2.1e+20, "conduction_bottom_at": "near k = (0.05, 0, 0.37)", "distance_to_the_next_conduction_band_of_its_spin_eV": 0.0, "distance_to_the_conduction_bottom_of_the_other_spin_eV": 2.4, "hole_mass_mₑ": 3.2, "hole_masses_by_direction_mₑ": {"in the ab plane": 5.3, "along c": 1.8}, "hole_density_of_states_mass_mₑ": 2.1, "effective_density_of_valence_states_at_300_K_per_cm3": 7.6e+19, "valence_top_at": "zone-boundary point k = (0.5, 0.5, 0)", "distance_to_the_next_valence_band_of_its_spin_eV": 0.11, "distance_to_the_valence_top_of_the_other_spin_eV": 0.23}, "structure": {"cell": {"a": 10.175, "c": 11.232}, "sites": [["Ba", "18e", 0.3642, 0, 0.25], ["Mg", "6a", 0, 0, 0.25], ["Rh", "6b", 0, 0, 0], ["O", "36f", 0.0184, 0.1623, 0.3853]], "relaxed_in": "r²SCAN", "starting_structure": "a guess, made by putting other elements into another crystal's structure, and relaxing or resizing it with learned potentials"}, "ground_state": {"method": "r²SCAN", "program": "dft", "energy_above_hull_meV_per_atom": 0, "magnetic_order": "ferromagnetic", "kind_of_order_is_decided_in_this_method": false}, "notes_on_the_results": {"notes": ["The gap of these bands, 0.12 eV, is well under HSE06's, 1.58, but HSE06 can overstate the gaps of such compounds, so either may be the nearer.", "The real crystal may be a metal, without these band edges.", "The remaining notes are on the crystal's structure and ground state.", "The magnetic order is undecided, since the lowest states are too close to rank with confidence.", "A distortion to a lower symmetry strains the crystal by up to 1.1% and shifts atoms by up to 0.04 Å, which is averaged out in the structure that is given.", "Without a U, the gap in r²SCAN of a compound with moments on an open d shell can be several times too narrow.", "The ground state leaves out spin–orbit coupling, which is strong on Rh, and can change or remove the moments, and with them the order and any gap."]}, "run_times": {"this_property": ["r²SCAN single point with band energies, 6 runs (22 atoms, 128 k-points, spin-polarised): from 29 s (bands at 1 k-point) to 71 s (bands at 320 k-points) on 16 vCPUs (AMD EPYC), summing to 5.2 min.", "BoltzTraP2, band interpolation and Boltzmann transport (22 atoms, 9 bands, 504 irreducible k-points): 6 s on 4 vCPUs (AMD EPYC).", "Together these used 84 vCPU-minutes."]}}